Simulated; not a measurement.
{"series": "The 180° wall on (010), with the tetragonal pattern kept and the polar layers in register, moving so that each oxygen stays within its own tetrahedron of cations, in Hf₀.₅Zr₀.₅O₂ (ordered, in planes that alternate along c), on its own relaxed lattice, with a defect at (0, 0, 0) and (−0.25, −0.25, 0.25) of the non-polar parent's cell, in a supercell of 216 sites", "what_changes": "the defect", "about": "These values are gathered from the members' own records, and the series may have further members that aren't given here. A pair of members is compared in the methods that have both. The methods disagree on it if two put it in opposite orders, each by more than any stated margin, and it's otherwise too close to tell if one is within that margin. Signs are counted likewise. A percentage is null where the mean size is within the margin. Agreement between methods doesn't show that they're right.", "quantities": [{"quantity": "the defect's binding energy to the wall, in eV", "methods_and_checks": ["Plane-wave PAW DFT at 0 K in the DFT code. The structures are r²SCAN+rVV10's, and the other methods are single points on those, scaled to their own lattices. No measured binding energy was found. In cells of 1.5 to 2.25 times the area, those of 54 cases in wurtzites changed on average by 7% of their mean size (one more took another form), three in PbTiO₃ by 27% and nine in HfO₂ by 23%."], "members": [{"member": "Al in place of Hf paired with a vacancy of O, with a charge of +1", "note": "The defect's own distortion blurs where the wall lies, so the wall's places are only numbered, as the bands join them. A wall can slide as it relaxes, and several starts can end as one, so the numbered places needn't be those where it was put, nor evenly spaced.", "r²SCAN+rVV10": 1.15, "r²SCAN": 1.083, "PBEsol": 1.086, "LDA": 1.221, "HSE06": 1.11}, {"member": "Y in place of Hf paired with a vacancy of O, with a charge of +1", "note": "At 3 of its places the flat wall was no minimum, and all or part of it moved with no barrier.", "r²SCAN+rVV10": 1.211, "r²SCAN": 1.072, "PBEsol": 1.127, "LDA": 1.315, "HSE06": 1.067}], "agreement": {"margin": 0.02, "all methods": {"on_each_member's_sign": {"agree": 2, "disagree": 0}, "on_each_pair's_order": {"agree": 0, "disagree": 1}}, "r²SCAN against r²SCAN+rVV10": {"on_each_member's_sign": {"agree": 2, "disagree": 0}, "on_each_pair's_order": {"agree": 0, "disagree": 0, "too_close_to_tell": 1}, "mean_difference": -0.103, "mean_absolute_difference_as_percent_of_the_mean_size": 8.7, "mean_absolute_difference_in_changes_between_members_as_percent_of_their_mean_size": 118.0}, "PBEsol against r²SCAN+rVV10": {"on_each_member's_sign": {"agree": 2, "disagree": 0}, "on_each_pair's_order": {"agree": 1, "disagree": 0}, "mean_difference": -0.074, "mean_absolute_difference_as_percent_of_the_mean_size": 6.3, "mean_absolute_difference_in_changes_between_members_as_percent_of_their_mean_size": 32.8}, "LDA against r²SCAN+rVV10": {"on_each_member's_sign": {"agree": 2, "disagree": 0}, "on_each_pair's_order": {"agree": 1, "disagree": 0}, "mean_difference": 0.0875, "mean_absolute_difference_as_percent_of_the_mean_size": 7.4, "mean_absolute_difference_in_changes_between_members_as_percent_of_their_mean_size": 54.1}, "HSE06 against r²SCAN+rVV10": {"on_each_member's_sign": {"agree": 2, "disagree": 0}, "on_each_pair's_order": {"agree": 0, "disagree": 1}, "mean_difference": -0.092, "mean_absolute_difference_as_percent_of_the_mean_size": 7.8, "mean_absolute_difference_in_changes_between_members_as_percent_of_their_mean_size": 170.5}}}, {"quantity": "the highest climb to pass the defect, in the harder direction, less the clean wall's barrier, in eV", "methods_and_checks": ["Plane-wave PAW DFT at 0 K in the DFT code. The structures are r²SCAN+rVV10's, and the other methods are single points on those, scaled to their own lattices. These barriers are for a periodic cell, and none has been checked against a measurement. In AlN eight defects' effects on one changed by 100% of their mean size, on average, in a cell of twice the area."], "members": [{"member": "Al in place of Hf paired with a vacancy of O, with a charge of +1", "note": "The defect's own distortion blurs where the wall lies, so the wall's places are only numbered, as the bands join them. A wall can slide as it relaxes, and several starts can end as one, so the numbered places needn't be those where it was put, nor evenly spaced. The wall rested on only one side of the defect, so no band passes it, and the highest climb is only an estimate from the clean barrier. Switching carries one part of the defect along, and a wall that leaves it behind wasn't calculated. The LDA's value may leave out a well halfway through the step.", "r²SCAN+rVV10": 1.289, "r²SCAN": 1.216, "PBEsol": 1.159, "LDA": 1.299, "HSE06": 1.202}, {"member": "Y in place of Hf paired with a vacancy of O, with a charge of +1", "note": "At 3 of its places the flat wall was no minimum, and all or part of it moved with no barrier. The wall rested on only one side of the defect, so no band passes it, and the highest climb is only an estimate from the clean barrier. Switching carries one part of the defect along, and a wall that leaves it behind wasn't calculated. The LDA's value may leave out a well halfway through the step.", "r²SCAN+rVV10": 1.279, "r²SCAN": 1.147, "PBEsol": 1.19, "LDA": 1.368, "HSE06": 1.114}], "agreement": {"margin": 0.02, "all methods": {"on_each_member's_sign": {"agree": 2, "disagree": 0}, "on_each_pair's_order": {"agree": 0, "disagree": 1}}, "r²SCAN against r²SCAN+rVV10": {"on_each_member's_sign": {"agree": 2, "disagree": 0}, "on_each_pair's_order": {"agree": 0, "disagree": 0, "too_close_to_tell": 1}, "mean_difference": -0.102, "mean_absolute_difference_as_percent_of_the_mean_size": 8.0, "mean_absolute_difference_in_changes_between_members_as_percent_of_their_mean_size": null}, "PBEsol against r²SCAN+rVV10": {"on_each_member's_sign": {"agree": 2, "disagree": 0}, "on_each_pair's_order": {"agree": 0, "disagree": 0, "too_close_to_tell": 1}, "mean_difference": -0.109, "mean_absolute_difference_as_percent_of_the_mean_size": 8.5, "mean_absolute_difference_in_changes_between_members_as_percent_of_their_mean_size": null}, "LDA against r²SCAN+rVV10": {"on_each_member's_sign": {"agree": 2, "disagree": 0}, "on_each_pair's_order": {"agree": 0, "disagree": 0, "too_close_to_tell": 1}, "mean_difference": 0.0495, "mean_absolute_difference_as_percent_of_the_mean_size": 3.9, "mean_absolute_difference_in_changes_between_members_as_percent_of_their_mean_size": null}, "HSE06 against r²SCAN+rVV10": {"on_each_member's_sign": {"agree": 2, "disagree": 0}, "on_each_pair's_order": {"agree": 0, "disagree": 0, "too_close_to_tell": 1}, "mean_difference": -0.126, "mean_absolute_difference_as_percent_of_the_mean_size": 9.8, "mean_absolute_difference_in_changes_between_members_as_percent_of_their_mean_size": null}}}]}